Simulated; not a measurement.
{"formula": "RaMg3Pb2", "space_group": "C2/m", "property": "Bader charges", "method": {"name": "r²SCAN, with Bader's analysis of the density", "program": "our DFT code", "known_error": "In our tests on over 100 crystals, our DFT code's and VASP's mean charges of an element differed by 0.01 e in the median, and by about 0.3 e at most, in perchlorates, where our DFT code's match a calculation with all the electrons."}, "notes": ["Sites are numbered by element in the order of the structure's list, and are given only where an element's atoms differ by 0.05 e or more.", "A Bader charge is not an oxidation state: in a salt it's usually smaller, and in an alloy it also counts how the atoms share the space.", "Our own script averages the atoms' charges, and gives any maximum of the density on a bond between two like atoms of a non-metal or metalloid to those atoms.", "Electrons between the atoms, as in an electride, count as an atom's unless the density has a maximum there.", "The values leave out spin–orbit coupling.", "The remaining notes are on the crystal's structure and ground state.", "Nearly all the compounds of Ra from which the hull is built are copies of like elements' compounds, so a missing competing phase is likelier than usual."], "structure": {"cell": {"a": 18.503, "b": 4.821, "c": 9.24, "beta": 115.01}, "sites": [["Ra", "4i", 0.1417, 0, 0.0536], ["Mg", "4i", 0.0489, 0, 0.3886], ["Mg", "4i", 0.3149, 0, 0.5455], ["Mg", "4i", 0.4122, 0, 0.3535], ["Pb", "4i", 0.1993, 0, 0.6944], ["Pb", "4i", 0.4818, 0, 0.8064]], "relaxed_in": "r²SCAN", "starting_structure": "a guess, made by putting other elements into another crystal's structure, with its cell estimated from like compounds, by learned potentials and a fit to DFT's volumes"}, "values": {"mean_charges_e": {"Ra": 1.29, "Mg": 1.26, "Pb": -2.54}, "charges_of_unlike_sites_e": {"Mg1": 1.25, "Mg2": 1.35, "Mg3": 1.2, "Pb1": -2.72, "Pb2": -2.36}, "mean_basin_volumes_Å3": {"Ra": 36.4, "Mg": 10.9, "Pb": 58.8}}, "ground_state": {"method": "r²SCAN", "program": "our DFT code", "energy_above_hull_meV_per_atom": 11, "magnetic_order": "none"}, "notes_on_the_results": {"notes": ["The remaining notes are on the crystal's structure and ground state.", "Spin–orbit coupling takes the ground state's density of states at the Fermi level from 0.25 to 0.34 per eV per atom."]}, "run_times": {"this_property": ["Our DFT code, r²SCAN single point with Bader charges (12 atoms, 240 k-points): 25 s on 16 vCPUs (Intel Xeon)."]}}